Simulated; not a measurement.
{"formula": "SrScCmO4", "space_group": "Cmc2_1", "property": "Bader charges", "method": {"name": "r²SCAN, with Bader's analysis of the density", "program": "our DFT code", "known_error": "In our tests on over 100 crystals, our DFT code's and VASP's mean charges of an element differed by 0.01 e in the median, and by about 0.3 e at most, in perchlorates, where our DFT code's match a calculation with all the electrons."}, "notes": ["A Bader charge is not an oxidation state: in a salt it's usually smaller, and in an alloy it also counts how the atoms share the space.", "Our own script averages the atoms' charges, and gives any maximum of the density on a bond between two like atoms of a non-metal or metalloid to those atoms.", "The values leave out spin–orbit coupling.", "The remaining notes are on the crystal's structure and ground state.", "Nearly all the compounds of Cm from which the hull is built are copies of like elements' compounds, so a missing competing phase is likelier than usual.", "The gap in r²SCAN is typically 20 to 30% too narrow, by our tests.", "With spin–orbit coupling a gap in r²SCAN is usually too narrow, so it needn't be nearer the real one than the gap without.", "r²SCAN can choose the wrong magnetic order, or give one to a crystal that really has none."], "structure": {"cell": {"a": 5.642, "b": 12.219, "c": 5.838}, "sites": [["Sr", "4a", 0, 0.1054, 0], ["Sc", "4a", 0, 0.2467, 0.4835], ["Cm", "4a", 0, 0.3937, 0.9764], ["O", "4a", 0, 0.0834, 0.4199], ["O", "4a", 0, 0.4305, 0.5855], ["O", "8b", 0.2417, 0.2763, 0.2254]], "relaxed_in": "r²SCAN", "starting_structure": "a guess, made by putting other elements into another crystal's structure, with its cell estimated from like compounds, by learned potentials and a fit to DFT's volumes"}, "values": {"mean_charges_e": {"Sr": 1.58, "Sc": 2.04, "Cm": 2.05, "O": -1.42}, "mean_basin_volumes_Å3": {"Sr": 16.4, "Sc": 8.0, "Cm": 18.5, "O": 14.4}}, "ground_state": {"method": "r²SCAN", "program": "our DFT code", "energy_above_hull_meV_per_atom": 48, "magnetic_order": "antiferromagnetic"}, "run_times": {"this_property": ["Our DFT code, r²SCAN single point with Bader charges (28 atoms, 100 k-points, spin-polarised): 94 s on 16 vCPUs (Intel Xeon)."]}}